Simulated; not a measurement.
{"formula": "Cu2Cr3SnS8", "space_group": "R-3m", "property": "orbital make-up of the electronic states", "method": {"name": "r²SCAN, with Löwdin's projections of the states", "program": "our DFT code", "known_error": "In our tests on 61 crystals, our DFT code and VASP agreed within 0.05 eV on a centre and 1 point on a share nine times in ten, but another choice of orbitals often changes a share by 10 to 60% of itself, and typically moves a centre by 0.1 eV, or by 0.3 for an early metal's d and 0.7 for a metal's p."}, "notes": ["Our DFT code projects the states on free atoms' orbitals, made orthogonal by Löwdin's method, and our own script averages over energy, so counts and shares are approximate.", "A shell's centre is the mean energy of the middle 80% of its filled states, over all its element's atoms, and its marks are the means around their 10% and 90% points. Its count includes its share of the bonds, so a formally empty shell has one too.", "Energies are from the Fermi level, and states are counted down to −12 eV, or −17 for Cr 3d, Sn 5s, Sn 5p and S 3p. A shell may have gaps between its marks, so its centre is a mean and needn't be a level. Weight in a distant band can pull a mark far out, and the centre too.", "Densities of states are of both spins, and are converged to about 5%, except beside narrow peaks and in dips. Those at the Fermi level are averaged over about 0.1 eV, so beside a steep edge they take in its tail.", "The rest of the states lies in shells that aren't named, such as most elements' outer s, or in no orbital, as between the atoms. Most metals' empty p shells aren't projected on, so their neighbours' counts and shares take in part of that weight.", "These states are calculated without spin–orbit coupling, which would split Sn 5p.", "The remaining notes are on the crystal's structure and ground state.", "Without a U, r²SCAN can turn an insulating sulfide or selenide with moments into a metal, as r²SCAN did GaV₄S₈ in our tests, though most such metals had no gap in HSE06 either.", "r²SCAN can give a metal moments that are too large, or that the real one lacks, and can choose the wrong order."], "values": {"filled_shells": {"Cu 3d": {"electrons_per_atom": 9.6, "centre_eV": -1.96, "lower_mark_eV": -3.7, "upper_mark_eV": -0.7}, "Cr 3d": {"electrons_per_atom": 4.7, "centre_eV": -2.18, "lower_mark_eV": -5.4, "upper_mark_eV": -0.7}, "Sn 5s": {"electrons_per_atom": 1.2, "centre_eV": -8.14, "lower_mark_eV": -14.3, "upper_mark_eV": -2.6}, "Sn 5p": {"electrons_per_atom": 2.0, "centre_eV": null, "lower_mark_eV": null, "upper_mark_eV": -2.0}, "S 3p": {"electrons_per_atom": 4.7, "centre_eV": -3.22, "lower_mark_eV": -5.4, "upper_mark_eV": -0.8}}, "states_at_the_fermi_level_per_eV_per_atom": 0.38, "mean_states_per_eV_per_atom_in_ranges_from_the_fermi_level": {"−1.5 to 0 eV": 0.95, "−0.3 to 0 eV": 0.53, "0 to 0.3 eV": 0.24, "0 to 1.5 eV": 0.058}, "shares_at_the_fermi_level_percent": {"S 3p": 58, "Cu 3d": 26, "Cr 3d": 12, "the rest": 3}, "states_at_the_fermi_level_per_eV_per_atom_of_its_element": {"Cu 3d": 0.7, "Cr 3d": 0.22, "Sn 5s": 0.008, "Sn 5p": 0.023, "S 3p": 0.39}}, "structure": {"cell": {"a": 7.039, "c": 17.609}, "sites": [["Cu", "6c", 0, 0, 0.3709], ["Cr", "9d", 0.5, 0, 0.5], ["Sn", "3a", 0, 0, 0], ["S", "6c", 0, 0, 0.2415], ["S", "18h", 0.162, 0.838, 0.0904]], "relaxed_in": "r²SCAN", "starting_structure": "a guess, made by putting other elements into another crystal's structure, and relaxing or resizing it with learned potentials"}, "ground_state": {"method": "r²SCAN", "program": "our DFT code", "energy_above_hull_meV_per_atom": 6, "magnetic_order": "antiferromagnetic"}, "notes_on_the_results": {"notes": ["Part of Sn 5p lies far down, among the s bands, which pull its lower mark down to −13.4 eV, and can pull its centre too, which comes out at −6.89 eV, so neither is given as a value.", "Within 1.5 eV of the Fermi level the density of states, per eV and atom and averaged over about 0.1 eV, is highest (1.42) at the lower end of that range. Unaveraged, it is under 0.002, as in a gap or a very light band, from about +0.33 to +1.03 eV.", "The remaining notes are on the crystal's structure and ground state.", "The ground state's Fermi level lies about 0.3 eV below a gap of about 0.7 eV, with 2 holes between them for every 28 atoms."]}, "run_times": {"this_property": ["Our DFT code, r²SCAN single point with density of states (28 atoms, 6×6×6 k-mesh, 11×11×11 k-mesh for the density of states, spin-polarised): 3.4 min on 16 vCPUs (AMD EPYC)."]}}